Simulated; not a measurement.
{"formula": "Sr3Fe(CN)3", "space_group": "P6_3/m", "property": "a calculation that gave no result", "of": {"calculation": "a fit to the energies of spin orders", "settings": {"transition": "Néel"}}, "method": {"name": "a fit to the energies of spin orders, for the crystal as relaxed in r²SCAN", "program": "The DFT code for the ground state"}, "notes": ["The remaining notes are on the crystal's structure and ground state.", "r²SCAN can choose the wrong magnetic order, or give one to a crystal that really has none."], "caution": "The crystal's structure or ground state is in some doubt; see the notes after the results.", "structure": {"cell": {"a": 8.72, "c": 5.395}, "sites": [["Sr", "6h", 0.3751, 0.0656, 0.25], ["Fe", "2c", "1/3", "2/3", 0.25], ["C", "6h", 0.1475, 0.6936, 0.25], ["N", "6h", 0.0166, 0.7142, 0.25]], "relaxed_in": "r²SCAN", "starting_structure": "a guess, made by putting other elements into another crystal's structure, and relaxing or resizing it with learned potentials"}, "ground_state": {"method": "r²SCAN", "program": "dft", "energy_above_hull_meV_per_atom": 0, "magnetic_order": "antiferromagnetic"}, "notes_on_the_results": {"notes": ["The calculation in r²SCAN gave no ordering temperature. The couplings were to be fitted to the energies of collinear orders. 10 runs were made, in cells of up to 40 atoms, of which 4 are left out, for moments that changed their sizes or directions. The k-meshes have 24 to 96 points. The order's distortion, which is averaged out of the structure, is left out of these runs too. It lowers the calculated order, so the model can understate that order's stability and its ordering temperature. That leaves too few to fix the couplings, so there are no values. Spins that turn over or change size with their order don't follow a Heisenberg model.", "The remaining notes are on the crystal's structure and ground state.", "In its magnetic order, a distortion shifts atoms by up to 0.03 Å, which is averaged out in the structure that is given.", "Calculated moments can open a gap as narrow as this crystal's in one that is really a metal, as r²SCAN's do in TaSe₂, though a real gap may also be wider."]}, "run_times": {"this_calculation": ["r²SCAN single point, 10 runs (spin-polarised): from 13 s (20 atoms, 96 k-points) to 30 s (40 atoms, 48 k-points) on 16 vCPUs (AMD EPYC), summing to 3.7 min."]}}